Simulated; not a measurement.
{"formula": "LaMn8P5", "space_group": "Pmmn", "property": "magnetic ground state among collinear orders", "method": {"name": "r²SCAN", "program": "dft", "known_error": "On metals of V to Ni other than oxides and halides in our tests, it told rightly whether a magnet has a net moment or is an antiferromagnet in 82 of 96, made strong magnets' net moments 14% too large on average, and gave moments to 13 of 22 that have no magnetic order. Its competing phases and elements may have used any of our builds. Put on one zero, their energies agreed within 0.13 meV per atom in nine of ten, but about one magnetic run in fifty ended in another state."}, "notes": ["The moments are spins alone, and a site's is that within a sphere whose radius is about 0.4 of its atom's shortest bond.", "A label such as Mn1 counts that element's sites, in the structure's order.", "Moments that are too large can reverse the polarisation's sign, as they do in iron.", "In our tests r²SCAN made most magnetic metals' net moments too large, a few by over half. A weak moment can be several times too large, and even a large one may not be real.", "r²SCAN's large moments on Mn made several metals' volumes over 5% too large in our tests."], "caution": "Some of these results are doubtful; see the notes after them.", "values": {"magnetic_order": "ferrimagnetic", "kind_of_order_is_decided_in_this_method": true, "net_moment_μB_per_formula_unit": 2.12, "magnetisation_T": 0.13, "site_moments_μB": {"Mn1": -2.65, "Mn2": -2.88, "Mn3": 2.8, "Mn4": -2.27, "Mn5": 3.39, "P1": 0.05, "P3": -0.04}, "spin_polarisation_at_fermi_level_percent": -9, "list_of_orders": [{"order": "the ground state's order (spins opposed in none of the Mn4–Mn4 pairs at 2.51 Å, all of the Mn1–Mn3 pairs at 2.63 Å, all of the Mn4–Mn5 pairs at 2.72 Å and all of the Mn1–Mn5 pairs at 2.78 Å)", "energy_meV_per_magnetic_atom": -35}, {"order": "spins opposed in none of the Mn4–Mn4 pairs at 2.51 Å, all of the Mn1–Mn3 pairs at 2.63 Å, 3/4 of the Mn4–Mn5 pairs at 2.72 Å and 3/4 of the Mn1–Mn5 pairs at 2.78 Å", "energy_meV_per_magnetic_atom": -31}, {"order": "spins opposed in half of the Mn4–Mn4 pairs at 2.51 Å, half of the Mn1–Mn3 pairs at 2.63 Å, half of the Mn4–Mn5 pairs at 2.72 Å and none of the Mn1–Mn5 pairs at 2.78 Å", "energy_meV_per_magnetic_atom": -29}, {"order": "spins opposed in all of the Mn4–Mn4 pairs at 2.51 Å, half of the Mn1–Mn3 pairs at 2.63 Å, none of the Mn4–Mn5 pairs at 2.72 Å and none of the Mn1–Mn5 pairs at 2.78 Å", "energy_meV_per_magnetic_atom": -12.6}, {"order": "parallel spins", "energy_meV_per_magnetic_atom": 0}]}, "structure": {"origin_choice": 2, "cell": {"a": 3.622, "b": 11.026, "c": 9.909}, "sites": [["La", "2a", 0.25, 0.25, 0.1714], ["Mn", "2a", 0.25, 0.25, 0.8456], ["Mn", "2b", 0.25, 0.75, 0.5418], ["Mn", "4e", 0.25, 0.0064, 0.892], ["Mn", "4e", 0.25, 0.0792, 0.4848], ["Mn", "4e", 0.25, 0.5954, 0.3051], ["P", "2a", 0.25, 0.25, 0.6178], ["P", "4e", 0.25, 0.5658, 0.6707], ["P", "4e", 0.25, 0.6359, 0.0588]], "relaxed_in": "r²SCAN", "starting_structure": "a guess, made by putting other elements into another crystal's structure, and relaxing or resizing it with learned potentials"}, "ground_state": {"method": "r²SCAN", "program": "dft", "energy_above_hull_meV_per_atom": 55}, "notes_on_the_results": {"notes": ["By their coarse meshes of k-points, the list's energies can be several meV off.", "The polarisation is averaged over about 0.1 eV, and is negative since it favours the minority spin.", "Spins are parallel out to 2.53 Å, and opposed in all of the Mn4–Mn5 pairs at 2.62 Å and in none of the Mn2–Mn4 pairs at 2.63 Å.", "This is the lowest state found from 81 collinear starts. The list's distances and energies, per Mn, are from rougher runs with fewer k-points, on the structure relaxed from parallel spins. With the two compared states relaxed and with the full k-points, this state lies 64 meV per Mn below parallel spins. The list leaves out further states, from −28 up.", "By our own fit to the orders' energies, the couplings compete. So a non-collinear order, which this search leaves out, is likely to be lower."]}}